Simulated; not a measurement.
{"material": "amorphous Al₅₃Si₄₂Ti₅ oxide", "family": "silicate, aluminate and oxynitride glasses", "design": {"Al": 53, "Mg": 0, "Sr": 0, "La": 0, "Y": 0, "Sc": 0, "Ta": 0, "Ti": 5, "nitrogen": 0}, "nominal_atomic_percent": {"Al": 19.38, "Si": 15.36, "Ti": 1.83, "O": 63.44}, "method": "One small cell of this glass, which a learned potential quenched from the melt. r²SCAN in the DFT code relaxed the atoms without spin, in a cell whose volume the potential had set, and HSE06 was run on the result. A gap lies between a cell's highest filled and lowest empty levels at Γ, so tail and defect states count. The formation energy is from the elements' crystals and O₂ and N₂ molecules, with no correction. The quench is many orders of magnitude faster than any real melt's, and the glass has no hydrogen or pores, so a deposited film may be denser or lighter. This composition may crystallise or unmix when it is really melted.", "check_against_measurements": "None of these values has been checked against measurements.", "atoms_in_the_cell": {"Al": 16, "O": 52, "Si": 13, "Ti": 1}, "shows_crystalline_order": false, "formation_energy_ev_per_atom": -3.01, "r2scan_gap_ev": 3.261, "hse06_gap_ev": 4.606, "relaxation": {"converged": true, "steps": 7, "energy_change_ev": -0.087, "largest_force_left_ev_per_angstrom": 0.053}, "structure_from_the_learned_potential": {"cubic_cell_side_angstrom": 10.311, "positions_angstrom": {"Al": [[9.543, 6.408, 3.97], [9.376, 6.362, 0.804], [10.255, 1.904, 0.162], [7.761, 0.835, 0.14], [4.983, 7.834, 6.889], [1.044, 4.771, 0.013], [8.353, 8.272, 9.071], [8.245, 4.14, 9.779], [1.837, 7.18, 2.31], [6.555, 0.287, 7.972], [2.784, 9.278, 9.346], [6.307, 6.046, 8.447], [9.12, 3.775, 5.536], [1.744, 3.149, 2.457], [7.227, 6.046, 5.38], [6.474, 3.395, 7.099]], "O": [[7.287, 6.994, 9.48], [2.64, 10.229, 5.046], [2.337, 2.854, 7.119], [7.806, 9.959, 9.128], [6.932, 1.585, 6.701], [4.607, 5.372, 0.2], [5.668, 8.755, 3.0], [0.86, 0.724, 6.788], [3.066, 4.203, 2.028], [1.078, 6.488, 3.816], [8.459, 9.986, 5.775], [1.954, 1.502, 2.922], [0.561, 8.739, 5.724], [3.946, 0.115, 10.07], [3.08, 7.686, 10.094], [6.147, 1.409, 9.313], [7.959, 5.037, 0.962], [7.523, 4.401, 6.131], [9.74, 5.105, 9.667], [8.763, 6.856, 2.424], [4.576, 2.649, 0.629], [2.351, 5.212, 9.284], [8.529, 2.433, 10.216], [6.41, 6.701, 6.776], [4.328, 0.652, 3.107], [0.784, 2.068, 9.021], [8.642, 2.267, 4.746], [8.602, 7.395, 5.136], [5.774, 4.314, 2.279], [4.818, 3.691, 6.733], [0.765, 3.237, 0.99], [3.557, 2.421, 4.831], [0.92, 8.671, 2.043], [2.705, 4.878, 5.495], [8.26, 5.035, 3.978], [5.576, 9.333, 7.466], [6.778, 0.629, 4.04], [0.921, 3.85, 3.79], [9.148, 8.146, 7.582], [2.629, 9.153, 7.548], [10.192, 5.282, 5.505], [1.234, 9.772, 9.961], [0.866, 6.078, 1.22], [6.249, 0.577, 1.344], [3.535, 7.185, 2.825], [6.072, 6.445, 3.947], [4.55, 6.598, 8.276], [9.948, 3.074, 6.916], [9.503, 0.352, 0.867], [6.865, 4.31, 8.644], [4.367, 7.856, 5.275], [9.494, 8.091, 0.136]], "Si": [[3.049, 1.096, 4.013], [1.302, 5.093, 4.718], [0.865, 2.211, 7.441], [3.382, 3.463, 6.072], [4.79, 7.561, 3.764], [3.55, 6.241, 9.567], [5.783, 0.038, 2.94], [7.767, 1.058, 5.267], [4.488, 4.146, 1.301], [0.203, 9.276, 0.752], [9.285, 8.602, 6.076], [5.022, 1.187, 0.182], [1.728, 9.749, 6.323]], "Ti": [[7.173, 5.481, 2.562]]}}, "structure_relaxed_by_dft": {"cubic_cell_side_angstrom": 10.311, "positions_angstrom": {"Al": [[9.549, 6.411, 3.968], [9.403, 6.35, 0.803], [10.26, 1.9, 0.185], [7.753, 0.834, 0.128], [4.96, 7.84, 6.868], [1.051, 4.733, 0.011], [8.348, 8.258, 9.066], [8.239, 4.148, 9.776], [1.844, 7.174, 2.299], [6.565, 0.264, 7.964], [2.769, 9.281, 9.347], [6.293, 6.044, 8.424], [9.14, 3.758, 5.583], [1.752, 3.124, 2.478], [7.215, 6.052, 5.363], [6.471, 3.39, 7.083]], "O": [[7.26, 6.997, 9.457], [2.635, 10.249, 5.069], [2.318, 2.882, 7.117], [7.822, 9.954, 9.12], [6.931, 1.586, 6.699], [4.617, 5.401, 0.221], [5.67, 8.763, 2.98], [0.856, 0.736, 6.834], [3.073, 4.18, 2.031], [1.077, 6.485, 3.814], [8.456, 9.992, 5.817], [1.952, 1.467, 2.908], [0.557, 8.76, 5.737], [3.944, 0.118, 10.061], [3.05, 7.677, 10.069], [6.16, 1.389, 9.319], [7.95, 5.057, 0.949], [7.54, 4.411, 6.141], [9.742, 5.093, 9.672], [8.779, 6.83, 2.419], [4.585, 2.657, 0.612], [2.372, 5.169, 9.303], [8.531, 2.432, 10.205], [6.394, 6.701, 6.753], [4.337, 0.67, 3.128], [0.81, 2.117, 9.062], [8.666, 2.261, 4.768], [8.606, 7.401, 5.127], [5.78, 4.323, 2.267], [4.819, 3.692, 6.723], [0.741, 3.231, 1.033], [3.51, 2.445, 4.817], [0.923, 8.663, 2.031], [2.714, 4.907, 5.508], [8.229, 5.043, 3.981], [5.586, 9.317, 7.463], [6.802, 0.624, 4.041], [0.958, 3.83, 3.828], [9.13, 8.118, 7.574], [2.63, 9.162, 7.552], [10.178, 5.278, 5.482], [1.218, 9.799, 9.951], [0.883, 6.064, 1.207], [6.24, 0.583, 1.343], [3.55, 7.173, 2.795], [6.076, 6.458, 3.917], [4.54, 6.581, 8.266], [9.929, 3.076, 6.978], [9.498, 0.348, 0.874], [6.858, 4.306, 8.631], [4.362, 7.881, 5.249], [9.502, 8.081, 0.118]], "Si": [[3.04, 1.1, 4.02], [1.314, 5.098, 4.725], [0.873, 2.225, 7.477], [3.368, 3.478, 6.062], [4.794, 7.567, 3.742], [3.545, 6.234, 9.559], [5.784, 0.05, 2.943], [7.785, 1.055, 5.271], [4.488, 4.152, 1.296], [0.202, 9.267, 0.738], [9.286, 8.598, 6.086], [5.014, 1.188, 0.165], [1.721, 9.775, 6.34]], "Ti": [[7.185, 5.471, 2.557]]}}, "run_times": ["a learned potential's quench at 7 K/ps in LAMMPS, 4 melts to a run, 4 runs (402 atoms): 3,069 to 3,601 s each on 4 vCPUs (Intel Xeon).", "a learned potential's quench of 6 small cells in LAMMPS (82 atoms): 370 s on 4 vCPUs (AMD EPYC).", "r²SCAN relaxation, 6 runs (82 atoms): 22 to 53 s each on 16 vCPUs (AMD EPYC).", "r²SCAN single point, 6 runs (82 atoms): 7 to 11 s each on 16 vCPUs (AMD EPYC, Intel Xeon).", "HSE06 single point, 6 runs (82 atoms): 18 to 30 s each on 16 vCPUs (AMD EPYC, Intel Xeon)."]}